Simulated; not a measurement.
{"film": "amorphous In–Ga oxide (In:Ga = 1:1)", "defect": "one added O", "series": "Added O atoms in amorphous In–Ga oxide (In:Ga = 1:1), from site to site", "method": "Plane-wave PAW DFT in our DFT code, at the one k-point (¼, ¼, ¼) and at the film's own fixed lattice. r²SCAN found the structures, with the middle of a smooth cutoff at 330 eV in the searches and then at 540 eV. HSE06, DD-PBE0 and HISS are single points at those structures, at 510 eV. DD-PBE0 has 1/ε∞ = 0.275 of exact exchange, by the film's calculated ε∞, and HISS is a double range-separated hybrid. An even number of electrons was relaxed without spin, and then tested for a lower magnetic state in r²SCAN, but in the hybrids only at a peroxide's saddles with a narrow gap. \"HSE06, relaxed\" is no single point, but has each structure converged again in HSE06. At each charge DFT relaxed starting structures about the site. Where a first round of those gave a form of the wanted sort, with an even number of electrons, a learned potential proposed more. The lowest form of that sort was taken, which needn't be the lowest in the cell. Where hops were searched, it then settled, step by step, into any lower minimum that it reaches with its charge kept, either over less than 0.2 eV or, if that minimum is no hop away, by a way no higher than its lowest hop. The film wasn't annealed about it. At −2 the added O is an oxide ion like the rest, and is taken to be the one that is left over when all O are matched to the perfect film's sites by the least movement. At 0 two O are bonded, as a peroxide. The first starts lay within about 3.5 Å of the chosen O, and were followed wherever they relaxed to. The charge −1, which has one hole within 4.2 Å of the added O, was searched from their forms. A single hole counts as trapped if two atoms have at least 0.45 of its spin in r²SCAN, by Hirshfeld's moments. r²SCAN tends to spread a hole, and to distort the film too little about it. It may find none where a hybrid would, and the hybrids' single points may bind one too weakly. That, or a missed form, would make the correlation energy U too low. So a hole was also relaxed in HSE06 directly, with the metals pushed back from one O near the defect, and the spin set there. It began from r²SCAN's lowest minimum, or from the form with no hole, and r²SCAN's starts may include its result. In \"HSE06, relaxed\", levels and comparisons between sites take the lower of the two forms, unless that hole went over 4.2 Å away. Where it's over 0.1 eV the lower, those comparisons leave out the other methods' values that involve this charge, as a film's means always do. They leave out those values in every method where HSE06's hole didn't stay at the defect, and r²SCAN's lies over 0.2 eV above one that spread or went elsewhere. A hop moves the defect by over 1.5 Å, or changes which anions are bonded to each other. It keeps its charge all the way, and in r²SCAN has a barrier back of at least 0.15 eV. Ways on which the charge leaves for a band weren't aimed at, and don't count. An oxide ion often moves by pushing on the next, so any O within 3 Å of it may make that move. But where the spare's own place moves no more than 1.5 Å, it's called a rearrangement, and isn't ranked among the ion's hops. A peroxide's paths were searched without spin, so a lower one on which its two holes part would be missed. A hop's barrier is r²SCAN's highest saddle over the start, with no zero-point energy or correction for images. Where it has several, those within 0.1 eV of that one were tested too, and some lower ones, as where its prefactor is large. So was every saddle at which a peroxide's bond is over 1.6 Å long, or shared with a third O, as the hybrids raise those. Its rate adds the waiting time over any of them that lengthens the wait by a quarter or more in some method. An untested one may still be the slowest. A rate is along that one way, and counts no time in any minimum but the start. A hop's end may fall further. A single hop may be undone, so these aren't the activation energies of diffusion. Climbing-image nudged elastic bands (NEBs) ran towards the likeliest neighbouring minima. A saddle was sought at each hump, and any that converged was relaxed down both sides, until saddles, or NEBs with no hump, joined the two ends, or a few rounds had run. The lowest hops found are given, with each sort of end in turn. Rates are from harmonic transition-state theory with quantum modes and no thermal expansion, times Skodje and Truhlar's tunnelling factor for a parabolic barrier. A prefactor is one saddle's rate divided by exp(−barrier/kT), so it includes the zero-point energy, which the barrier leaves out. Every method's rate has r²SCAN's prefactor, in which any other mode within 15 cm⁻¹ of zero counts as 15. The modes are the whole cell's, at the lower cutoff. Structures and charges are r²SCAN's. A way that was still unjoined after a few rounds of NEBs was dropped, unless those put it under every joined hop, in which case more were run. In, Ga and Zn count as bonded to O, F or N within 2.65, 2.35 and 2.5 Å, and to Cl within 0.35 more. Two anions are bonded within 2.1 Å, or 2.3 with Cl. A metal's count of O leaves out an added O₂. Its bond to O is broken or made if it passes that length by 0.15 Å on both sides.", "film's_making": "The film is modelled by 8 cubic, periodic and stoichiometric cells of 180 atoms, with no surface and no hydrogen of their own. A learned potential cooled each from a melt, at 10 K/ps from 1,900 to 700 K, at no pressure. r²SCAN relaxed the cells to zero pressure, though a cube keeps a shear stress of about 1 GPa, and aged them: it put a vacancy (neutral, and +2) or a proton at each O, or a hydride beside each metal atom, relaxed, undid that and relaxed again, and kept any form that was over 0.04 eV lower with no O–O or metal–metal bond. A wider search can still find lower ones. A sputtered or ALD film isn't made so, and its structure may differ.", "known_errors": "At 14 sites of seven such defects in two compositions, r²SCAN's search was repeated with about twice the starts and paths. Two, of F and Cl in an O's place, found lower starts and hadn't ended. Of the others' 14 lowest barriers, eight stayed within 0.05 eV, and six fell, by 3 to 23%, so a lower hop is often missed. Converged again in cells four times as large, in r²SCAN at the lower cutoff, 13 barriers moved by 0.06 eV (root mean square; 4% of their mean), and one of them by about 20%. Another, which moves 26 atoms, didn't converge there. At the same structures, 94 r²SCAN barriers, none of them O₂'s, differed in VASP by 0.05 eV (root mean square; 4% of their mean), and the oxide ion's by 9%. Against the RPA at the same structures, 131 barriers of F, Cl, N₂ and the oxide ion differed by 8% in r²SCAN, 4% in HSE06, 5% in DD-PBE0 and 14% in HISS (root mean squares, over their mean of 1.3 eV). But 31 of a peroxide were on average 5% under the RPA's in r²SCAN, and 28% over it in HSE06, 33% in DD-PBE0 and 55% in HISS. These defects' prefactors weren't tested, and nor was the harmonic approximation.", "lab_check": "We know of no measured barrier or rate that is surely this defect's, so these values are unchecked.", "cell": {"atoms": "In36 Ga36 O108", "side_Å": 13.26, "film's_density_g/cm³": 6.02}, "site": "cell 7, site 87, an O that was chosen at random, apart from its cell's others", "charges": [{"charge": "−2", "start": {"it_is": "an oxide ion", "its_anions": [{"atom": "O", "its_metals_(and_how_many_O_each_has)": "Ga at 2.09 Å (5 O), In at 2.16 Å (6 O), In at 2.23 Å (6 O), In at 2.41 Å (6 O)", "Bader_charge_e": -1.29}]}, "other_charges'_lowest_forms,_with_electrons_at_the_conduction_edge": {"0": {"away_Å": 6.9, "over_this_start,_with_that_move_but_no_barrier_eV": {"r²SCAN": 1.73, "HSE06": 1.91, "DD-PBE0": 2.7, "HISS": 2.66, "HSE06, relaxed": 1.94}}, "−1": {"away_Å": 0.2, "over_this_start,_with_that_move_but_no_barrier_eV": {"r²SCAN": 0.79, "HSE06": 1.05, "DD-PBE0": 1.44, "HISS": 1.4, "HSE06, relaxed": 1.07}}}, "search": "22 relaxations at neighbouring places, 16 NEBs and 16 saddles, some of which may be the same", "hops": [{"hop": "the spare oxide ion moves on", "the_spare's_place_moves,_whichever_O_takes_it,_by_Å": 4.36, "saddles_on_the_way": 2, "film's_change": {"furthest_move": "O by 1.76 Å", "move_over_0.5_Å": "4 O and 2 Ga", "bonds_broken": "2 In–O and 2 Ga–O", "bonds_made": "4 Ga–O"}, "saddle": {"its_unstable_mode_moves_most": "O", "moving_O's_metals": "In at 2.07 Å (5 O), In at 2.14 Å (6 O), In at 2.38 Å (6 O)", "atoms_within_3.5_Å_of_the_moving_O_xyz": "O 0.00 0.00 0.00; In 1.41 1.51 0.19; In 1.00 -1.88 0.17; In -1.47 -0.86 -1.67; Ga -0.81 -0.16 2.37; O 2.70 -0.43 0.41; O -0.93 -2.55 -0.61; O -2.03 1.13 -1.57; O 0.76 -1.17 2.44; O -2.11 1.05 1.72; Ga -2.93 1.19 0.02; O -1.92 -1.64 2.08; O -3.23 -0.73 -0.20; O 0.28 3.32 0.66", "imaginary_wavenumber_cm⁻¹": 112}, "end": {"it_is": "an oxide ion", "its_anions": [{"atom": "O", "its_metals_(and_how_many_O_each_has)": "Ga at 1.89 Å (5 O), Ga at 1.90 Å (5 O), In at 2.10 Å (5 O)", "Bader_charge_e": -1.29}]}, "end_over_the_start_eV": {"r²SCAN": 0.07, "HSE06": 0.02, "DD-PBE0": 0.02, "HISS": 0.03, "HSE06, relaxed": -0.01}, "barrier_eV": {"r²SCAN": 0.22, "HSE06": 0.23, "DD-PBE0": 0.25, "HISS": 0.32, "HSE06, relaxed": 0.22}, "barrier's_range_across_methods": {"eV": 0.1, "percent_of_their_mean": 39}, "zero-point_change_eV": -0.02, "rates": {"100 °C": {"prefactor_THz": 5.1, "log10_of_the_rate_per_second": {"r²SCAN": 9.7, "HSE06": 9.6, "DD-PBE0": 9.4, "HISS": 8.4, "HSE06, relaxed": 9.7}, "range_in_decades": 1.3}, "250 °C": {"prefactor_THz": 4.9, "log10_of_the_rate_per_second": {"r²SCAN": 10.5, "HSE06": 10.5, "DD-PBE0": 10.3, "HISS": 9.6, "HSE06, relaxed": 10.5}, "range_in_decades": 0.9}, "400 °C": {"prefactor_THz": 4.8, "log10_of_the_rate_per_second": {"r²SCAN": 11.0, "HSE06": 11.0, "DD-PBE0": 10.8, "HISS": 10.3, "HSE06, relaxed": 11.0}, "range_in_decades": 0.7}}}, {"hop": "the spare oxide ion moves on", "the_spare's_place_moves,_whichever_O_takes_it,_by_Å": 4.37, "saddles_on_the_way": 2, "film's_change": {"furthest_move": "O by 2.82 Å", "move_over_0.5_Å": "5 O, 2 In and 1 Ga", "bonds_broken": "6 In–O and 1 Ga–O", "bonds_made": "4 In–O and 1 Ga–O"}, "saddle": {"its_unstable_mode_moves_most": "O", "moving_O's_metals": "Ga at 1.93 Å (5 O), In at 2.03 Å (6 O), In at 2.06 Å (5 O)", "atoms_within_3.5_Å_of_the_moving_O_xyz": "O 0.00 0.00 0.00; Ga -0.23 1.33 1.38; In 1.47 -1.34 0.40; In -1.99 -0.45 -0.30; O 1.44 0.51 2.12; O -1.55 0.72 -2.03; O -2.20 1.35 0.76; O -0.12 2.77 0.21; O -0.15 -2.78 0.03; Ga 0.22 0.85 -2.64; O 1.76 -1.84 -1.86; O 2.01 1.11 -2.20; O -2.44 -1.67 1.34; O 3.34 -0.45 -0.16; In -1.70 2.87 -1.02", "imaginary_wavenumber_cm⁻¹": 98}, "end": {"it_is": "an oxide ion", "its_anions": [{"atom": "O", "its_metals_(and_how_many_O_each_has)": "Ga at 1.89 Å (5 O), In at 2.09 Å (6 O), In at 2.12 Å (5 O)", "Bader_charge_e": -1.29}]}, "end_over_the_start_eV": {"r²SCAN": -0.16, "HSE06": -0.19, "DD-PBE0": -0.17, "HISS": -0.15, "HSE06, relaxed": -0.19}, "barrier_eV": {"r²SCAN": 0.69, "HSE06": 0.65, "DD-PBE0": 0.66, "HISS": 0.69, "HSE06, relaxed": 0.64}, "barrier's_range_across_methods": {"eV": 0.05, "percent_of_their_mean": 7}, "zero-point_change_eV": -0.02, "rates": {"100 °C": {"prefactor_THz": 88.0, "log10_of_the_rate_per_second": {"r²SCAN": 4.6, "HSE06": 5.2, "DD-PBE0": 5.0, "HISS": 4.7, "HSE06, relaxed": 5.2}, "range_in_decades": 0.6}, "250 °C": {"prefactor_THz": 88.0, "log10_of_the_rate_per_second": {"r²SCAN": 7.3, "HSE06": 7.7, "DD-PBE0": 7.6, "HISS": 7.3, "HSE06, relaxed": 7.7}, "range_in_decades": 0.4}, "400 °C": {"prefactor_THz": 88.0, "log10_of_the_rate_per_second": {"r²SCAN": 8.8, "HSE06": 9.1, "DD-PBE0": 9.0, "HISS": 8.8, "HSE06, relaxed": 9.1}, "range_in_decades": 0.3}}}], "barriers_of_the_other_hops_that_were_found,_in_r²SCAN_at_the_lower_cutoff_eV": [1.63, 1.99], "notes": ["r²SCAN's search also met a minimum 0.16 eV under the start, with the defect 4.4 Å away and 7 of the atoms moved by over 0.5 Å."]}, {"charge": "0", "start": {"it_is": "a peroxide ion", "bonds": ["O–O at 1.476 Å"], "its_anions": [{"atom": "O", "its_metals_(and_how_many_O_each_has)": "Ga at 1.95 Å (6 O)", "Bader_charge_e": -0.69}, {"atom": "O", "its_metals_(and_how_many_O_each_has)": "Ga at 1.92 Å (4 O), Ga at 1.96 Å (4 O)", "Bader_charge_e": -0.75}]}, "other_charges'_lowest_forms,_with_electrons_at_the_conduction_edge": {"−1": {"away_Å": 6.7, "over_this_start,_with_that_move_but_no_barrier_eV": {"r²SCAN": -0.94, "HSE06": -0.86, "DD-PBE0": -1.26, "HISS": -1.26, "HSE06, relaxed": -0.86}}, "−2": {"away_Å": 6.9, "over_this_start,_with_that_move_but_no_barrier_eV": {"r²SCAN": -1.73, "HSE06": -1.91, "DD-PBE0": -2.7, "HISS": -2.66, "HSE06, relaxed": -1.94}}}, "search": "36 relaxations at neighbouring places, 15 NEBs and 20 saddles, some of which may be the same", "hops": [{"hop": "the O–O bond passes to another pair of O", "saddles_on_the_way": 2, "film's_change": {"furthest_move": "O by 2.58 Å", "move_over_0.5_Å": "2 O", "bonds_broken": "3 Ga–O", "bonds_made": "1 In–O and 1 Ga–O"}, "saddle": {"its_unstable_mode_moves_most": "O", "bonds": ["O–O at 1.975 Å", "O–O at 1.964 Å"], "its_anions": [{"atom": "O", "its_metals_(and_how_many_O_each_has)": "In at 2.09 Å (6 O), In at 2.11 Å (6 O), In at 2.23 Å (6 O)", "Bader_charge_e": -1.03}, {"atom": "O", "its_metals_(and_how_many_O_each_has)": "Ga at 1.95 Å (4 O), Ga at 1.96 Å (4 O), Ga at 2.12 Å (6 O)", "Bader_charge_e": -1.08}, {"atom": "O", "its_metals_(and_how_many_O_each_has)": "In at 2.20 Å (6 O), In at 2.21 Å (6 O)", "Bader_charge_e": -0.64}], "moving_O's_metals": "In at 2.20 Å (6 O), In at 2.21 Å (6 O)", "atoms_within_3.5_Å_of_the_moving_O_xyz": "O 0.00 0.00 0.00; O 1.61 -0.99 0.55; O -1.48 1.16 -0.59; In -0.29 0.43 -2.14; In -0.06 2.11 0.64; O 0.32 1.05 2.47; Ga 1.91 0.14 2.13; O -0.49 -2.79 -0.51; Ga 0.70 -2.69 0.86; O 1.46 -0.54 -2.46; O 0.71 2.55 -1.40; Ga 2.78 -0.62 -1.18; O -1.68 -1.10 -2.57", "imaginary_wavenumber_cm⁻¹": 306}, "end": {"it_is": "a peroxide ion", "bonds": ["O–O at 1.523 Å"], "its_anions": [{"atom": "O", "its_metals_(and_how_many_O_each_has)": "In at 2.12 Å (5 O), In at 2.21 Å (6 O)", "Bader_charge_e": -0.69}, {"atom": "O", "its_metals_(and_how_many_O_each_has)": "In at 2.16 Å (6 O), In at 2.18 Å (6 O)", "Bader_charge_e": -0.75}]}, "end_over_the_start_eV": {"r²SCAN": 0.42, "HSE06": 0.48, "DD-PBE0": 0.49, "HISS": 0.52, "HSE06, relaxed": 0.51}, "barrier_eV": {"r²SCAN": 1.26, "HSE06": 1.65, "DD-PBE0": 1.71, "HISS": 1.97, "HSE06, relaxed": 1.68}, "barrier's_range_across_methods": {"eV": 0.7, "percent_of_their_mean": 43}, "zero-point_change_eV": -0.05, "rates": {"100 °C": {"prefactor_THz": 110.0, "log10_of_the_rate_per_second": {"r²SCAN": -3.0, "HSE06": -8.2, "DD-PBE0": -9.1, "HISS": -12.5, "HSE06, relaxed": -8.6}, "range_in_decades": 9.5}, "250 °C": {"prefactor_THz": 90.0, "log10_of_the_rate_per_second": {"r²SCAN": 1.8, "HSE06": -1.9, "DD-PBE0": -2.5, "HISS": -5.0, "HSE06, relaxed": -2.2}, "range_in_decades": 6.8}, "400 °C": {"prefactor_THz": 81.0, "log10_of_the_rate_per_second": {"r²SCAN": 4.5, "HSE06": 1.6, "DD-PBE0": 1.1, "HISS": -0.8, "HSE06, relaxed": 1.3}, "range_in_decades": 5.3}}}], "barriers_of_the_other_hops_that_were_found,_in_r²SCAN_at_the_lower_cutoff_eV": [1.32, 1.38, 1.45, 1.5, 1.5, 1.64, 2.23], "notes": ["r²SCAN's search also met a minimum 0.16 eV under the start, with the defect 3.2 Å away and 3 of the atoms moved by over 0.5 Å.", "In r²SCAN, HSE06, DD-PBE0, HISS and relaxed HSE06, another charge's lowest form lies under the top of every hop that was found, so it may sooner change its charge in a film that has free electrons. Doing so in place may take more."]}], "note_on_the_runs": "A run of rough relaxations has up to four, with the time of all and the steps of the longest.", "run_times": ["rough r²SCAN relaxations of a search, in our DFT code, 15 runs (181 atoms): 355 to 2,171 s each on 4 vCPUs (AMD EPYC, Intel Xeon).", "rough r²SCAN bands, with their saddles and descents, in our DFT code, 31 runs (181 atoms): 213 to 7,002 s each on 4 vCPUs (AMD EPYC, Intel Xeon).", "r²SCAN saddle search and single point, in our DFT code, 3 runs (181 atoms): 350 to 676 s each on 8 vCPUs (AMD EPYC, Intel Xeon).", "single points in HSE06, DD-PBE0, HISS, with the search for lower states, in our DFT code, 5 runs (181 atoms): 684 to 1,249 s each on 16 vCPUs (AMD EPYC, Intel Xeon).", "HSE06 saddle search and single point, in our DFT code (181 atoms): 1,286 s on 16 vCPUs (Intel Xeon).", "r²SCAN relaxation and single point, in our DFT code, 3 runs (181 atoms): 269 to 569 s each on 8 vCPUs (AMD EPYC, Intel Xeon).", "HSE06 relaxation and single point, in our DFT code, 2 runs (181 atoms): 443 to 527 s each on 16 vCPUs (AMD EPYC).", "the whole cell's rough r²SCAN force constants, by finite differences, in our DFT code, 7 runs (181 atoms): 195 to 236 s each on one H100.", "HSE06 saddle search and single point, in our DFT code, 2 runs (181 atoms): 31 to 44 s each on one H100.", "single points in HSE06, DD-PBE0, HISS, with the search for lower states, in our DFT code (181 atoms): 47 s on one H100.", "HSE06 relaxation and single point, in our DFT code (181 atoms): 23 s on one H100.", "single points in r²SCAN, HSE06, DD-PBE0, HISS, with the search for lower states, in our DFT code, 4 runs (181 atoms): 41 to 55 s each on one H100."]}